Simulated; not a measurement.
{"capacitor": "A film of polar (Pca2₁) Hf₀.₅Zr₀.₅O₂ (001), 8 cation planes thick, at the polar bulk's lattice, between Nb-ended NbN(111) electrodes, polarised upwards, with one O moved from the film's outermost layer into the electrode at the top face", "model": "It's a periodic stack at 0 K, which starts as one domain with abrupt, coherent interfaces, though the search may move their outermost anions. One slab of the electrode joins the film's top to the next image's bottom, which shorts the capacitor. The cell's area is 79.2 Å², each plane has 6 of the film's cations, and the electrodes are strained onto it. The alloy is one ordered arrangement, with the same composition in every layer, so its gap can differ from a random alloy's. Unless a change is named, the film starts stoichiometric, with each face ending in half of a plane of O, one for each outermost cation. Polarisation is counted from the cubic fluorite's, with every O kept between its two planes of cations.", "method": "Plane-wave PAW DFT in VASP 6.6.1 at 520 eV, with 2 irreducible k-points, Gaussian smearing of 0.15 eV and no spin. For each face the learned potential PET-MAD proposed structures, from a basin-hopping search of the registry and the outermost atoms' places, at one orientation of the electrode. Where it found several low ones, they were ranked by three DFT steps each, in a film of 6 cation planes whose middle was held as in the bulk. The whole stack's atoms and its third cell vector were then relaxed in r²SCAN+rVV10, with PET-MAD proposing the steps. Every other method is a single point on that structure. In that relaxed stack PET-MAD tried 18 anions to take, 24 places for the atom and 98 starts in which it takes the site of one of the electrode's own non-metal atoms, which goes to the face. After three DFT steps its best starts had 2.43 eV, 2.69 eV and 0.00 eV over the one that was relaxed in r²SCAN+rVV10, as a neutral cell. The defect repeats every 79 Å² (1.3×10¹⁴ cm⁻²), with its nearest image 5.2 Å away. A defect can trade electrons with the electrodes, and a charged one is then a sheet of charge, which can cost more than a dilute one would. No atom enters or leaves the cell. Where atoms took each other's sites, the defect is given where it ended. The emptied site is carried with the cation planes beside it. The bands' shifts are those of the electrostatic potential at the cations. A barrier is the distance from the Fermi level to the film's band edge, extrapolated to its outermost cations along the straight line of the electrostatic potential at its middle's atoms, whose slope is the field. In a polar (001) fluorite that line is fitted with a tail from each face, which falls to 31% a plane, so its field is the one that the middle would have without the faces' distortions. r²SCAN+rVV10's edges are those of a crystal that repeats the film's middle, on a Γ-centred mesh and without spin–orbit coupling. A layer's offset is null where it lacks a fifth or more of the bulk's anions. The outermost layer has the O on both sides of the outermost cations.", "known_errors": "Against measurements of which electrode takes more oxygen from Hf₀.₅Zr₀.₅O₂, three of four pairs are in the right order, which just misses our mark. TiN rightly comes before RuO₂, Mo and Pt, but W wrongly comes after Pt, by 0.3 eV (9%). Faces of nearly the same energy can have very different barriers, and the search can miss a lower one. Between HfO₂, Hf₀.₅Zr₀.₅O₂ and ZrO₂ on one electrode, beyond the usual shift between those films, 30% of the barriers differed by over 0.25 eV (14% of their mean), and the worst by 2.5 eV, which can reverse the change on switching. So such a difference may come from the face that was found, and not from the film or electrode.", "numerical_checks": "The relaxation took 8 DFT points, and left a largest force of 0.024 eV/Å. A single point with spin ended with moments of up to 0.16 µB, on Nb, and an energy 0.021 eV a cell lower.", "doubts": ["Some of these results are doubtful; see the notes after them."], "the_film's_bulk": {"lattice": "stress-free", "atoms_in_its_cell": 12, "that_cell's_r²SCAN+rVV10_edges_A": [5.245, 5.035, 5.057], "angles_deg": [90.0, 90.0, 90.0], "gaps_eV": {"r²SCAN+rVV10": 4.59, "PBEsol": 4.03, "LDA": 3.97, "RPBE": 4.14, "TASK": 5.33, "HSE06": 5.75}, "the_polar_phase's_r²SCAN+rVV10_polarisation_across_the_film_uC_per_cm2": 54.7, "its_PBEsol_optical_permittivity": 5.22}, "the_electrodes": {"crystal": "rock-salt NbN", "face": "Nb-ended NbN(111)", "r²SCAN+rVV10_bulk_a_b_c_A": [4.403, 4.403, 4.403], "principal_strains_to_fit_the_film_percent": [-2.7, -3.0], "atomic_planes": 7, "atoms_in_its_first_plane": {"Nb": 10}}, "an_exchange_of_atoms": "The moved O has taken the site of one of the electrode's N, which ended 1.9 Å from the emptied site, at a height of 18.8 Å. So the energy is that of this exchange, which can be several eV under that of a vacancy and an interstitial.", "energy_to_make_it_eV": {"r²SCAN+rVV10": 0.32, "PBEsol": 0.4, "LDA": 0.3, "RPBE": 0.53, "the_methods_agree_in_sign": "yes", "PBEsol_on_a_finer_k-mesh": 0.4, "r²SCAN+rVV10_with_spin": 0.32}, "without_the_defect": {"outcome": "It stays polar, with 88% of the bulk's polarisation across its middle.", "r²SCAN+rVV10_barriers_at_the_bottom_and_top_eV": {"for_electrons": [0.95, 0.36], "for_holes": [3.65, 4.24]}, "r²SCAN+rVV10_upward_field_MV_per_cm": -3.3}, "r²SCAN+rVV10_surroundings": {"the_emptied_site": {"height_above_the_bottom_cation_plane_A": 18.06, "its_nearest_atoms_before_A": "Zr 2.02; Hf 2.02; Nb 2.13; O 2.61; O 2.67; O 2.80", "and_after_A": "Hf 1.82; N 1.88; Zr 1.99; Nb 2.09; O 2.11; O 2.73; O 2.95"}, "the_moved_or_added_atom": {"height_above_the_bottom_cation_plane_A": 21.66, "its_nearest_atoms_A": "Nb 2.24; Nb 2.28; Nb 2.31; Nb 2.31; Nb 2.32; Nb 2.40; O 2.68; N 2.88", "Bader_charge_e": -1.38, "depth_past_the_electrode's_first_plane_of_metal_A": 1.47}, "electrons_that_the_electrode's_own_atoms_gain_at_the_bottom_and_top_by_Bader": [0.03, -0.29], "cation_planes_from_the_bottom": {"height_A": [0.0, 2.49, 5.03, 7.56, 10.1, 12.63, 15.19, 17.57], "cations'_offset_above_their_layer's_anions_A": [null, 0.23, 0.25, 0.25, 0.25, 0.25, 0.23, null], "that_offset_in_the_bulk_A": [0.29, 0.29, 0.29, 0.29, 0.29, 0.29, 0.29, 0.29], "states_at_the_Fermi_level_per_eV_and_cation": [0.22, 0.017, 0.0018, 0.00033, 0.0011, 0.01, 0.042, 0.22], "cations'_mean_Bader_charge_e": [2.27, 2.66, 2.67, 2.67, 2.67, 2.67, 2.64, 2.12], "that_offset_without_the_defect_A": [null, 0.24, 0.26, 0.26, 0.26, 0.26, 0.24, null], "the_defect's_shift_of_the_bands_against_the_Fermi_level_eV": [0.0, -0.02, -0.03, -0.04, -0.05, -0.05, -0.05, 0.01]}}, "r²SCAN+rVV10_structure": {"formula": "O96Hf24Zr24Nb40N30", "cell_A": [[5.245, 0.0, 0.0], [0.005, 15.105, 0.0], [-1.897, -3.492, 31.078]], "only_these_atoms_are_printed": "those within 4.5 Å of the defect", "the_emptied_site_x_y_z_A": [0.5, 5.92, 18.06], "atoms_x_y_z_A": "Zr 2.43 7.64 15.12; Hf 5.01 4.90 15.22; O 3.68 6.28 16.00; O 1.03 6.29 16.05; O 3.80 8.82 16.30; O 1.12 8.74 16.34; O 3.71 3.78 16.47; O 1.08 3.74 16.52; Hf 4.96 2.33 17.36; Hf 5.01 7.50 17.56; Zr 2.36 5.40 17.58; Zr 2.45 9.73 17.68; O 4.21 0.72 18.50; O 1.39 1.77 18.69; N 4.01 6.06 18.78; O 4.12 3.26 18.99; Nb 3.06 7.74 19.95; Nb 0.35 9.33 20.01; Nb 3.11 1.74 20.12; Nb 0.46 6.21 20.14; Nb 0.64 3.29 20.18; Nb 0.40 0.33 20.22; Nb 3.23 4.75 20.23; N 1.31 7.84 21.24; N 3.87 0.28 21.43; N 1.47 4.74 21.44; N 1.39 1.81 21.47; N 3.90 6.36 21.52; O 4.00 3.21 21.66; Nb 2.03 6.39 22.76; Nb 2.09 0.20 22.81; Nb 4.94 1.50 22.85; Nb 5.00 4.93 22.85; Nb 2.09 3.31 22.96; N 3.11 4.88 23.96; N 3.11 1.72 23.97; N 0.31 3.23 24.11; N 0.42 6.39 24.26; N 0.48 0.17 24.33; Nb 3.77 3.27 25.36"}, "notes_on_the_results": {"doubts": ["In the capacitor that it's compared with, the bottom electrode's plane 1, counted from the film, slid over the next by 1.7 Å, out of its crystal's stacking.", "In the capacitor that it's compared with, the top electrode's plane 2, counted from the film, rearranged, with atoms 0.8 Å (rms) from its crystal's sites.", "In the capacitor that it's compared with, in PBEsol, LDA and RPBE a band edge at a face is within 0.3 eV of the Fermi level or past it, which may pin those methods there.", "In the capacitor that it's compared with, the top face's electron barrier hardly rises from PBEsol to r²SCAN+rVV10, though the gap does, so electrons in the film probably pin it, and its value with HSE06's edges may be too high.", "Atoms near the defect ended up to 4.0 Å from their sites, so the energy includes their moving, and it may be spread over several sites."]}, "run_times": ["r²SCAN+rVV10 relaxation of the film's bulk crystal in VASP (12 atoms): 974 s on 32 vCPUs (AMD EPYC).", "r²SCAN+rVV10, PBEsol, LDA, RPBE, TASK band edges of the film's bulk crystal in VASP (12 atoms): 110 s on 32 vCPUs (AMD EPYC).", "HSE06 band edges of the film's bulk crystal in VASP (12 atoms): 2,856 s on 32 vCPUs (AMD EPYC).", "r²SCAN+rVV10 Berry phases and PBEsol optical permittivity of the film's bulk crystal in VASP (12 atoms): 1,084 s on 32 vCPUs (AMD EPYC).", "r²SCAN+rVV10 relaxation of an electrode's bulk crystal in VASP (8 atoms): 891 s on 16 vCPUs (AMD EPYC).", "search for an interface's structure with the learned potential PET-MAD, 2 runs (142 atoms): 583 to 966 s each on 32 vCPUs (AMD EPYC).", "first relaxation of a capacitor with the learned potential PET-MAD, 8 runs (178 to 214 atoms): 17 to 33 s each on 8 vCPUs (AMD EPYC).", "r²SCAN+rVV10 relaxation of a capacitor in VASP, with steps from PET-MAD, 13 runs (178 to 214 atoms): 2,035 to 12,118 s each on 32 vCPUs (AMD EPYC, Intel Xeon).", "search for a defect's site with the learned potential PET-MAD, 2 runs (214 atoms): 414 to 535 s each on 32 vCPUs (AMD EPYC).", "r²SCAN+rVV10 single point of a capacitor in VASP, with Bader charges by critic2, 2 runs (214 atoms): 801 to 1,160 s each on 32 vCPUs (AMD EPYC, Intel Xeon).", "PBEsol, LDA, RPBE single points of a capacitor in VASP, 2 runs (214 atoms): 1,907 to 2,384 s each on 32 vCPUs (AMD EPYC, Intel Xeon).", "PBEsol single point of a capacitor in VASP, 2 runs (214 atoms): 1,035 to 1,715 s each on 32 vCPUs (AMD EPYC).", "r²SCAN+rVV10 single point of a capacitor with spin in VASP, 2 runs (214 atoms): 2,249 to 3,090 s each on 32 vCPUs (AMD EPYC, Intel Xeon).", "TASK single point of a capacitor in VASP (214 atoms): 1,406 s on 32 vCPUs (AMD EPYC).", "r²SCAN+rVV10 band edges and Berry phase of a crystal that repeats the film's middle in VASP (12 atoms): 94 s on 32 vCPUs (Intel Xeon)."]}